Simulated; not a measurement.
{"material": "P6/mmm SrPd₅(0001) on P-3m1 SrZn₂P₂(0001)", "family": "metals on semiconductors and insulators", "design": {"substrate": "SrZn2P2", "film": "SrPd5", "fit": 1}, "method": "One abrupt interface between two stoichiometric slabs in vacuum, at 0 K, with the film strained to the substrate. Indices are on the axes of each space group's standard setting. Each crystal was relaxed beforehand in r²SCAN+rVV10 in VASP. The learned potential PET-MAD ranked its faces and endings, and with D3 chose the arrangement, and but for magnetic metals and some other magnets set the film's thinning and inner displacements and each slab's far face, which DFT holds as they are. r²SCAN+rVV10 in our DFT code (PAW, 480 eV, dipole correction) relaxed up to 6 Å on each side of the interface, and the same atoms of each slab alone, for up to three pairs of endings. The values are those of the pair with the highest work of separation less the cost of its two cuts, which is the potential's less what the bare slabs gain in DFT. Band edges are those of the unstrained bulk crystals in HSE06, plus any spin–orbit shift from r²SCAN in VASP, lined up by the atoms' potentials in each slab's middle, and followed to the interface along any field there.", "check_against_measurements": {"summary": "The barriers were compared with published measurements on 249 pairs, whatever face was measured and with a pair's two barriers related by its measured gap, and were 0.45 eV off for electrons and 0.53 for holes (root mean square), with the largest misses on wide gaps. Their differences between two substrates under one metal beat predicting none, though for electrons only narrowly without the gaps of over 5 eV, but those between two metals on one substrate didn't: they were 0.44 eV off against 0.38, though 70% of those measured at 0.2 eV or more had the right sign. The works were compared with those of 62 pairs, mostly from liquid drops on ceramics or glass and then raised by 28% (the median by which the solid metals' calculated surface energies exceed their liquids' measured surface tensions), and were 0.76 J/m² too high on average, most of all on nitrides, SiC and diamond, and their differences were worse than predicting none (1.04 against 0.54 J/m²). The dipole is unchecked. Where two metals' barriers were calculated to differ by 0.65 eV or more, the measured difference was typically a third of that, so a ranking of metals is the calculation's, and may not hold in real contacts. The 25 electron barriers that were calculated at 0.6 eV or less, with 1.5 eV or more for holes, were 0.5 eV too low on average. About a fifth of the library was added after this comparison: most of its magnets, ordered alloys and semimetals, every crystal of over 24 atoms, and those with Pr, Nd or a noble gas. Eleven electron barriers with those metals, seven of them Cr's, were then 0.77 eV off, or 0.43 without Cr on BN, which was 2.2 eV too low. Three more were stopped unfinished.", "properties": {"electron barrier": {"bar": "missed, with an error in a change of substrate of 0.63 eV, against a bar of 0.40 and 1.31 for predicting no change", "least_change_taken_as_resolved": "0.65 eV"}, "hole barrier": {"bar": "missed, with an error in a change of substrate of 0.80 eV, against a bar of 0.40 and 1.71 for predicting no change", "least_change_taken_as_resolved": "0.8 eV"}}, "failed": {"a barrier's change between two metals on one substrate": "an error of 0.44 eV, against a bar of 0.40 and 0.38 for predicting no change", "work of separation": "an error in a change of 1.04 J/m², against a bar of 0.45 and 0.54 for predicting no change"}}, "known_limit": "Against measurements of liquid metals on crystals with a gap, this method's works of separation did worse than predicting no change. They are those of ideal, clean faces, and can be many times the measured ones, above all on diamond, SiC and nitrides.", "warnings": ["Nothing tests how far the two crystals would react in time, or whether this interface could be grown. Other faces, endings or oxygen contents can give very different values."], "substrate": {"formula": "SrZn2P2", "space_group": "P-3m1", "lattice_lengths_A": [4.068, 4.068, 7.079], "face": "(0001)", "cells_in_the_ending": 1, "outer_planes_before_relaxing": "Zn, P at 0.7 Å, Sr at 2.6 Å", "on_the_relaxed_bare_face": "each element's outermost atom lies at a depth of 0.0 Å for Zn, 0.3 Å for P and 2.4 Å for Sr", "hse06_gap_eV": 1.45, "r2scan_rvv10_gap_without_spin_orbit_coupling_eV": 1.05, "spin_orbit_coupling_included": true, "bare_ionisation_energy_eV": 5.01, "bare_electron_affinity_eV": 3.57}, "film": {"formula": "SrPd5", "space_group": "P6/mmm", "lattice_lengths_A": [5.387, 5.387, 4.39], "face": "(0001)", "cells_in_the_ending": 1, "outer_planes_before_relaxing": "Pd₃, SrPd₂ at 2.2 Å", "on_the_relaxed_bare_face": "each element's outermost atom lies at a depth of 0.0 Å for Pd and 2.0 Å for Sr", "note": "The lattice lengths are the unstrained crystal's, and the bare levels the strained film's.", "bare_work_function_eV": 5.1}, "fit": "4 cells of SrPd₅(0001) on 7 of SrZn₂P₂(0001), with [2-1-10] along [5-4-10], in 100.3 Å² and 212 atoms; the film is strained by −0.1% and −0.1% in the plane and +0.3% along its normal", "values": {"electron_barrier_eV": 0.81, "hole_barrier_eV": 0.64, "work_of_separation_J_per_m2": 2.32, "shortest_distance_across_A": 2.34, "interface_dipole_eV": 0.73}, "standard_errors": {}, "definitions": {"electron_barrier_eV": "The substrate's conduction edge less the Fermi level.", "hole_barrier_eV": "The Fermi level less the substrate's valence edge.", "work_of_separation_J_per_m2": "The energy to part the interface into two relaxed slabs, with the film still strained.", "shortest_distance_across_A": "The shortest distance between an atom of the substrate and one of the film.", "interface_dipole_eV": "How far joining raises the film's levels against the substrate's, from where a common vacuum level puts them."}, "search": ["the learned potential PET-MAD, with D3's dispersion, relaxed 32 placings of 2 pairs of endings, and has a work of separation of 2.49 J/m² for this one", "SrZn₂P₂ ends, before relaxing and in one cell of its face, in Zn, P at 0.7 Å, Sr at 2.6 Å", "SrPd₅ ends, before relaxing and in one cell of its face, in Pd₃, SrPd₂ at 2.2 Å"], "other_endings": ["in the same DFT with SrPd₅ ending in SrPd₂, Pd₃ at 2.2 Å, which ranks 0.20 J/m² behind: electron barrier 0.60 eV, hole barrier 0.84 eV, dipole −0.26 eV and work of separation 2.14 J/m², with a bare work function of 3.91 eV for SrPd₅ and Pd–P nearest across (its joined cell's furthest atom, of Sr, moved 0.64 Å)"], "bonding": "shortest distance across 2.34 Å (Pd–P, the film's atom first); contacts within 1.17 times their covalent radii and 0.7 Å of both atoms' shortest: Pd–P 11.0 per nm² at 2.34–2.75 Å, Pd–Zn 19.9 per nm² at 2.45–3.02 Å", "structure": {"cell_A": [[-2.034, 10.569, 0.0], [-8.136, -7.046, 0.0], [0.0, 0.0, 51.84]], "symbols": "Zn P Sr P Zn Zn P Sr P Zn Zn P Sr P Zn Zn P Sr P Zn Zn P Sr P Zn Zn P Sr P Zn Zn P Sr P Zn Zn P Sr P Zn Zn P Sr P Zn Zn P Sr P Zn Zn P Sr P Zn Zn P Sr P Zn Zn P Sr P Zn Zn P Sr P Zn Zn P Sr P Zn Zn P Sr P Zn Zn P Sr P Zn Zn P Sr P Zn Zn P Sr P Zn Zn P Sr P Zn Zn P Sr P Zn Zn P Sr P Zn Zn P Sr P Zn Zn P Sr P Zn Zn P Sr P Zn Zn P Sr P Zn Zn P Sr P Zn Zn P Sr P Zn Sr Pd Pd Pd Pd Pd Sr Pd Pd Pd Pd Pd Sr Pd Pd Pd Pd Pd Sr Pd Pd Pd Pd Pd Sr Pd Pd Pd Pd Pd Sr Pd Pd Pd Pd Pd Sr Pd Pd Pd Pd Pd Sr Pd Pd Pd Pd Pd Sr Pd Pd Pd Pd Pd Sr Pd Pd Pd Pd Pd Sr Pd Pd Pd Pd Pd Sr Pd Pd Pd Pd Pd", "substrate_atoms": 140, "positions_from_the_learned_potential_A": [[-4.07, -2.35, 6.52], [-6.11, -1.17, 6.86], [-6.1, -3.52, 8.93], [-4.07, -2.35, 10.87], [-6.1, -1.17, 11.53], [-4.07, -2.35, 13.37], [-6.1, -1.17, 14.04], [-6.1, -3.52, 15.99], [-4.07, -2.35, 17.94], [-6.1, -1.17, 18.61], [-4.07, -2.35, 20.45], [-6.1, -1.17, 21.12], [-6.1, -3.52, 23.07], [-4.07, -2.35, 25.02], [-6.1, -1.17, 25.69], [-4.07, -2.35, 27.53], [-6.09, -1.17, 28.21], [-6.09, -3.5, 30.16], [-4.12, -2.31, 32.35], [-6.23, -1.0, 32.45], [-6.1, 1.18, 6.52], [-8.14, 2.35, 6.86], [-8.14, 0.0, 8.93], [-6.1, 1.17, 10.87], [-8.14, 2.35, 11.53], [-6.1, 1.17, 13.37], [-8.14, 2.35, 14.04], [-8.14, 0.0, 15.99], [-6.1, 1.17, 17.94], [-8.14, 2.35, 18.61], [-6.1, 1.17, 20.45], [-8.14, 2.35, 21.12], [-8.14, 0.0, 23.07], [-6.1, 1.17, 25.02], [-8.14, 2.35, 25.69], [-6.1, 1.17, 27.53], [-8.15, 2.34, 28.18], [-8.15, 0.0, 30.08], [-6.09, 1.23, 31.93], [-8.11, 2.19, 32.64], [-2.04, 1.18, 6.52], [-4.07, 2.35, 6.86], [-4.07, 0.0, 8.93], [-2.03, 1.17, 10.87], [-4.07, 2.35, 11.53], [-2.03, 1.17, 13.37], [-4.07, 2.35, 14.04], [-4.07, 0.0, 15.99], [-2.03, 1.17, 17.94], [-4.07, 2.35, 18.61], [-2.03, 1.17, 20.45], [-4.07, 2.35, 21.12], [-4.07, 0.0, 23.07], [-2.03, 1.17, 25.02], [-4.07, 2.35, 25.69], [-2.03, 1.17, 27.53], [-4.05, 2.33, 28.19], [-4.0, -0.02, 30.21], [-1.93, 1.16, 32.24], [-4.03, 2.4, 32.6], [-4.07, 4.7, 6.52], [-6.11, 5.87, 6.86], [-6.1, 3.52, 8.93], [-4.07, 4.7, 10.87], [-6.1, 5.87, 11.53], [-4.07, 4.7, 13.37], [-6.1, 5.87, 14.04], [-6.1, 3.52, 15.99], [-4.07, 4.7, 17.94], [-6.1, 5.87, 18.61], [-4.07, 4.7, 20.45], [-6.1, 5.87, 21.12], [-6.1, 3.52, 23.07], [-4.07, 4.7, 25.02], [-6.1, 5.87, 25.69], [-4.07, 4.7, 27.53], [-6.11, 5.88, 28.19], [-6.09, 3.52, 30.04], [-4.11, 4.68, 32.03], [-6.18, 5.75, 32.57], [-8.14, 4.7, 6.52], [-8.14, -4.7, 6.86], [-0.0, 0.0, 8.93], [-8.14, 4.7, 10.87], [-8.14, -4.7, 11.53], [-8.14, 4.7, 13.37], [-8.14, -4.7, 14.04], [0.0, 0.0, 15.99], [-8.14, 4.7, 17.94], [-8.14, -4.7, 18.61], [-8.14, 4.7, 20.45], [-8.14, -4.7, 21.12], [0.0, 0.0, 23.07], [-8.14, 4.7, 25.02], [-8.14, -4.7, 25.69], [-8.14, 4.7, 27.53], [-8.13, -4.7, 28.21], [-2.05, 10.55, 30.13], [-8.1, 4.6, 31.99], [-7.92, -4.73, 32.47], [-8.14, -2.35, 6.52], [-2.04, 5.87, 6.86], [-2.04, 3.52, 8.93], [-8.14, -2.35, 10.87], [-2.03, 5.87, 11.53], [-8.14, -2.35, 13.37], [-2.03, 5.87, 14.04], [-2.03, 3.52, 15.99], [-8.14, -2.35, 17.94], [-2.03, 5.87, 18.61], [-8.14, -2.35, 20.45], [-2.03, 5.87, 21.12], [-2.03, 3.52, 23.07], [-8.14, -2.35, 25.02], [-2.03, 5.87, 25.69], [-8.14, -2.35, 27.53], [-2.05, 5.87, 28.21], [-2.02, 3.5, 30.15], [-8.18, -2.34, 32.42], [-2.14, 5.88, 32.34], [-2.04, 8.22, 6.52], [-2.04, -1.17, 6.86], [-4.07, 7.05, 8.93], [-2.03, 8.22, 10.87], [-2.03, -1.17, 11.53], [-2.03, 8.22, 13.37], [-2.03, -1.17, 14.04], [-4.07, 7.05, 15.99], [-2.03, 8.22, 17.94], [-2.03, -1.17, 18.61], [-2.03, 8.22, 20.45], [-2.03, -1.17, 21.12], [-4.07, 7.05, 23.07], [-2.03, 8.22, 25.02], [-2.03, -1.17, 25.69], [-2.03, 8.22, 27.53], [-2.04, -1.18, 28.19], [-4.13, 7.08, 30.16], [-2.07, 8.2, 32.04], [-2.01, -1.24, 33.06], [-7.22, 0.35, 45.02], [-6.2, 3.28, 45.32], [-4.17, 0.94, 45.32], [-2.64, 1.22, 43.11], [-5.69, 4.75, 43.11], [-5.18, 2.11, 43.11], [-7.22, 0.34, 40.86], [-6.2, 3.28, 40.93], [-4.17, 0.93, 40.93], [-2.66, 1.21, 38.7], [-5.7, 4.73, 38.75], [-5.2, 2.11, 38.73], [-7.31, 0.35, 36.73], [-6.2, 3.29, 36.46], [-4.37, 0.93, 36.49], [-2.77, 1.23, 34.43], [-4.93, 4.29, 34.27], [-5.87, 1.71, 34.25], [-6.2, -4.94, 45.02], [-5.18, -2.0, 45.32], [-5.18, 6.22, 45.32], [-3.66, 6.51, 43.11], [-4.67, -0.54, 43.11], [-4.17, -3.18, 43.11], [-6.2, -4.94, 40.86], [-5.18, -2.0, 40.93], [-5.18, 6.22, 40.93], [-3.66, 6.51, 38.76], [-4.67, -0.53, 38.75], [-4.15, -3.18, 38.7], [-6.18, -4.86, 36.79], [-5.24, -1.92, 36.56], [-5.1, 6.01, 36.53], [-3.59, 6.56, 34.31], [-4.53, -0.69, 34.27], [-4.09, -3.3, 34.51], [-3.15, 3.87, 45.02], [-2.13, 6.81, 45.32], [-8.23, -2.59, 45.32], [-6.71, -2.3, 43.11], [-1.62, 8.27, 43.11], [-1.12, 5.63, 43.11], [-3.15, 3.87, 40.86], [-2.13, 6.8, 40.93], [-8.23, -2.59, 40.93], [-6.7, -2.29, 38.78], [-1.62, 8.3, 38.71], [-1.12, 5.65, 38.75], [-3.07, 3.81, 36.77], [-2.19, 6.84, 36.56], [-8.18, -2.58, 36.61], [-6.67, -2.54, 34.37], [-1.7, 8.41, 34.34], [-9.06, -1.23, 34.48], [-2.13, -1.41, 45.02], [-1.12, 1.52, 45.32], [-9.25, 2.7, 45.32], [-7.72, 2.99, 43.11], [-0.61, 2.99, 43.11], [-0.1, 0.34, 43.11], [-2.13, -1.42, 40.86], [-1.12, 1.52, 40.93], [-9.25, 2.69, 40.93], [-7.72, 2.99, 38.71], [-0.61, 2.98, 38.76], [-0.1, 0.33, 38.74], [-2.16, -1.41, 36.66], [-1.05, 1.47, 36.56], [-9.17, 2.84, 36.44], [-7.66, 4.0, 34.28], [-0.89, 3.13, 34.49], [-0.21, 0.44, 34.2]], "relaxed_positions_A": [[-4.07, -2.35, 6.52], [-6.11, -1.17, 6.86], [-6.1, -3.52, 8.93], [-4.07, -2.35, 10.87], [-6.1, -1.17, 11.53], [-4.07, -2.35, 13.37], [-6.1, -1.17, 14.04], [-6.1, -3.52, 15.99], [-4.07, -2.35, 17.94], [-6.1, -1.17, 18.61], [-4.07, -2.35, 20.45], [-6.1, -1.17, 21.12], [-6.1, -3.52, 23.07], [-4.07, -2.35, 25.02], [-6.1, -1.17, 25.69], [-4.07, -2.35, 27.53], [-6.09, -1.17, 28.21], [-6.1, -3.51, 30.16], [-4.12, -2.34, 32.33], [-6.21, -1.05, 32.45], [-6.1, 1.18, 6.52], [-8.14, 2.35, 6.86], [-8.14, 0.0, 8.93], [-6.1, 1.17, 10.87], [-8.14, 2.35, 11.53], [-6.1, 1.17, 13.37], [-8.14, 2.35, 14.04], [-8.14, 0.0, 15.99], [-6.1, 1.17, 17.94], [-8.14, 2.35, 18.61], [-6.1, 1.17, 20.45], [-8.14, 2.35, 21.12], [-8.14, 0.0, 23.07], [-6.1, 1.17, 25.02], [-8.14, 2.35, 25.69], [-6.1, 1.17, 27.53], [-8.15, 2.34, 28.18], [-8.16, -0.02, 30.11], [-6.08, 1.2, 31.98], [-8.09, 2.18, 32.61], [-2.04, 1.18, 6.52], [-4.07, 2.35, 6.86], [-4.07, 0.0, 8.93], [-2.03, 1.17, 10.87], [-4.07, 2.35, 11.53], [-2.03, 1.17, 13.37], [-4.07, 2.35, 14.04], [-4.07, 0.0, 15.99], [-2.03, 1.17, 17.94], [-4.07, 2.35, 18.61], [-2.03, 1.17, 20.45], [-4.07, 2.35, 21.12], [-4.07, 0.0, 23.07], [-2.03, 1.17, 25.02], [-4.07, 2.35, 25.69], [-2.03, 1.17, 27.53], [-4.06, 2.33, 28.19], [-4.01, -0.02, 30.2], [-1.95, 1.16, 32.25], [-4.03, 2.43, 32.61], [-4.07, 4.7, 6.52], [-6.11, 5.87, 6.86], [-6.1, 3.52, 8.93], [-4.07, 4.7, 10.87], [-6.1, 5.87, 11.53], [-4.07, 4.7, 13.37], [-6.1, 5.87, 14.04], [-6.1, 3.52, 15.99], [-4.07, 4.7, 17.94], [-6.1, 5.87, 18.61], [-4.07, 4.7, 20.45], [-6.1, 5.87, 21.12], [-6.1, 3.52, 23.07], [-4.07, 4.7, 25.02], [-6.1, 5.87, 25.69], [-4.07, 4.7, 27.53], [-6.11, 5.88, 28.19], [-6.11, 3.51, 30.07], [-4.13, 4.68, 32.02], [-6.22, 5.78, 32.56], [-8.14, 4.7, 6.52], [-8.14, -4.7, 6.86], [-0.0, 0.0, 8.93], [-8.14, 4.7, 10.87], [-8.14, -4.7, 11.53], [-8.14, 4.7, 13.37], [-8.14, -4.7, 14.04], [0.0, 0.0, 15.99], [-8.14, 4.7, 17.94], [-8.14, -4.7, 18.61], [-8.14, 4.7, 20.45], [-8.14, -4.7, 21.12], [0.0, 0.0, 23.07], [-8.14, 4.7, 25.02], [-8.14, -4.7, 25.69], [-8.14, 4.7, 27.53], [-8.13, -4.71, 28.21], [-2.06, 10.52, 30.17], [-8.13, 4.59, 32.03], [-7.97, -4.72, 32.47], [-8.14, -2.35, 6.52], [-2.04, 5.87, 6.86], [-2.04, 3.52, 8.93], [-8.14, -2.35, 10.87], [-2.03, 5.87, 11.53], [-8.14, -2.35, 13.37], [-2.03, 5.87, 14.04], [-2.03, 3.52, 15.99], [-8.14, -2.35, 17.94], [-2.03, 5.87, 18.61], [-8.14, -2.35, 20.45], [-2.03, 5.87, 21.12], [-2.03, 3.52, 23.07], [-8.14, -2.35, 25.02], [-2.03, 5.87, 25.69], [-8.14, -2.35, 27.53], [-2.05, 5.87, 28.2], [-2.02, 3.48, 30.14], [-8.16, -2.36, 32.35], [-2.14, 5.78, 32.35], [-2.04, 8.22, 6.52], [-2.04, -1.17, 6.86], [-4.07, 7.05, 8.93], [-2.03, 8.22, 10.87], [-2.03, -1.17, 11.53], [-2.03, 8.22, 13.37], [-2.03, -1.17, 14.04], [-4.07, 7.05, 15.99], [-2.03, 8.22, 17.94], [-2.03, -1.17, 18.61], [-2.03, 8.22, 20.45], [-2.03, -1.17, 21.12], [-4.07, 7.05, 23.07], [-2.03, 8.22, 25.02], [-2.03, -1.17, 25.69], [-2.03, 8.22, 27.53], [-2.04, -1.18, 28.2], [-4.13, 7.07, 30.17], [-2.07, 8.14, 32.15], [-2.03, -1.24, 33.03], [-7.21, 0.38, 45.02], [-6.19, 3.32, 45.32], [-4.15, 0.97, 45.32], [-2.63, 1.26, 43.11], [-5.68, 4.78, 43.11], [-5.17, 2.14, 43.11], [-7.21, 0.38, 40.86], [-6.19, 3.32, 40.93], [-4.15, 0.97, 40.93], [-2.64, 1.23, 38.7], [-5.68, 4.77, 38.75], [-5.17, 2.15, 38.74], [-7.33, 0.41, 36.72], [-6.16, 3.33, 36.47], [-4.38, 0.92, 36.51], [-2.81, 1.31, 34.45], [-4.94, 4.39, 34.28], [-5.83, 1.76, 34.29], [-6.19, -4.9, 45.02], [-5.17, -1.96, 45.32], [-5.17, 6.26, 45.32], [-3.64, 6.54, 43.11], [-4.66, -0.5, 43.11], [-4.15, -3.14, 43.11], [-6.19, -4.91, 40.86], [-5.17, -1.97, 40.93], [-5.17, 6.25, 40.93], [-3.65, 6.56, 38.76], [-4.66, -0.5, 38.77], [-4.14, -3.15, 38.68], [-6.15, -4.8, 36.77], [-5.26, -1.85, 36.54], [-5.01, 6.03, 36.52], [-3.56, 6.72, 34.23], [-4.5, -0.68, 34.25], [-4.09, -3.31, 34.52], [-3.14, 3.91, 45.02], [-2.12, 6.84, 45.32], [-8.22, -2.55, 45.32], [-6.7, -2.26, 43.11], [-1.61, 8.31, 43.11], [-1.1, 5.66, 43.11], [-3.14, 3.9, 40.86], [-2.12, 6.84, 40.93], [-8.22, -2.56, 40.93], [-6.69, -2.26, 38.78], [-1.62, 8.33, 38.69], [-1.11, 5.67, 38.77], [-3.06, 3.8, 36.75], [-2.18, 6.78, 36.54], [-8.18, -2.51, 36.59], [-6.65, -2.63, 34.34], [-1.57, 8.48, 34.4], [-8.95, -1.14, 34.41], [-2.12, -1.38, 45.02], [-1.1, 1.56, 45.32], [-9.24, 2.73, 45.32], [-7.71, 3.02, 43.11], [-0.59, 3.02, 43.11], [-0.09, 0.38, 43.11], [-2.12, -1.38, 40.86], [-1.1, 1.55, 40.93], [-9.24, 2.73, 40.93], [-7.71, 3.02, 38.73], [-0.6, 3.01, 38.75], [-0.08, 0.37, 38.76], [-2.13, -1.39, 36.63], [-1.01, 1.51, 36.54], [-9.16, 2.94, 36.48], [-7.68, 3.96, 34.31], [-0.95, 3.19, 34.48], [-0.25, 0.46, 34.18]], "largest_force_eV_per_A": 0.032}, "run_times": ["structure search with the learned potential PET-MAD and D3 (212 atoms): 268 s on 16 vCPUs (AMD EPYC).", "r²SCAN+rVV10 potentials and edges of a bulk crystal in our DFT code (5 atoms): 5 s on 16 vCPUs (AMD EPYC).", "HSE06 band edges of a bulk crystal in our DFT code (5 atoms): 10 s on 16 vCPUs (Intel Xeon).", "r²SCAN+rVV10 relaxation of a slab in our DFT code, 5 runs (72 to 212 atoms): 46 to 1,197 s each on 16 vCPUs (AMD EPYC, Intel Xeon).", "r²SCAN+rVV10 single point of a slab in our DFT code, 2 runs (212 atoms): 455 to 765 s each on 60 vCPUs (Intel Xeon).", "r²SCAN+rVV10 single point of a slab in our DFT code, 3 runs (72 to 140 atoms): 75 to 346 s each on 16 vCPUs (AMD EPYC)."]}